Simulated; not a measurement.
{"series": "Adsorption of compounds of Mo on Co(0001), with a full layer of H in fcc hollows", "what_changes": "the ligands", "about": "These values are gathered from the members' own records, and the series may have further members that aren't given here. A pair of members is compared in the methods that have both. The methods disagree on it if two put it in opposite orders, each by more than any stated margin, and it's otherwise too close to tell if one is within that margin. Signs are counted likewise. A percentage is null where the mean size is within the margin. Agreement between methods doesn't show that they're right.", "quantities": [{"quantity": "adsorption energy, in eV", "methods_and_checks": ["Plane-wave PAW DFT, with one adsorbate in a periodic slab's cell. A learned potential proposed the poses, r²SCAN+rVV10 relaxed the best, and the other functionals took its lowest structure, which they relaxed again on metals and left as it was elsewhere, so another form may be lower in them. Each value is for the lowest structure found in which the adsorbate stays whole, counted from the clean slab and the free adsorbate, and is negative for binding. A member that reacted in every start, or in effect in its lowest structure, is missing. Reactions weren't searched for and no barrier was calculated, so a member with no remark on a lower product may be only metastable too. Members can also differ in their cell, as each one's coverage shows, and unlike surfaces in their slab's thickness and in how fully they're ended."], "members": [{"member": "MoO2Cl2", "note": "1.2 per nm²; no bond to the surface; its class is unchecked against measurements", "r²SCAN+rVV10": -0.46, "rev-vdW-DF2": -0.38, "vdW-DF2": -0.39}, {"member": "MoOCl4", "note": "1.2 per nm²; no bond to the surface; its class is unchecked against measurements", "r²SCAN+rVV10": -1.04, "rev-vdW-DF2": -0.81, "vdW-DF2": -0.88}, {"member": "MoCl5", "note": "1.2 per nm²; Cl bonded to the surface's Co at 2.45 Å, with 1 Mo–Cl bond much stretched; its class is unchecked against measurements; its own record has a doubt", "r²SCAN+rVV10": -0.93, "rev-vdW-DF2": -0.43, "vdW-DF2": -0.29}, {"member": "MoF6", "note": "1.2 per nm²; no bond to the surface; its class is unchecked against measurements", "r²SCAN+rVV10": -0.63, "rev-vdW-DF2": -0.49, "vdW-DF2": -0.66}, {"member": "Mo(CO)6", "note": "1.2 per nm²; no bond to the surface; its class is unchecked against measurements", "r²SCAN+rVV10": -0.46, "rev-vdW-DF2": -0.36, "vdW-DF2": -0.39}, {"member": "Mo(C6H6)2", "note": "1.2 per nm²; no bond to the surface; its class is unchecked against measurements", "r²SCAN+rVV10": -0.99, "rev-vdW-DF2": -0.91, "vdW-DF2": -0.92}, {"member": "Mo(NMe2)4", "note": "1.2 per nm²; no bond to the surface; its class is unchecked against measurements", "r²SCAN+rVV10": -1.27, "rev-vdW-DF2": -1.21, "vdW-DF2": -1.14}], "agreement": {"margin": 0.05, "rev-vdW-DF2 against r²SCAN+rVV10": {"on_each_member's_sign": {"agree": 7, "disagree": 0}, "on_each_pair's_order": {"agree": 17, "disagree": 1, "too_close_to_tell": 3}, "mean_difference": 0.17, "mean_absolute_difference_as_percent_of_the_mean_size": 20.6, "mean_absolute_difference_in_changes_between_members_as_percent_of_their_mean_size": 42.5}, "vdW-DF2 against r²SCAN+rVV10": {"on_each_member's_sign": {"agree": 7, "disagree": 0}, "on_each_pair's_order": {"agree": 16, "disagree": 3, "too_close_to_tell": 2}, "mean_difference": 0.159, "mean_absolute_difference_as_percent_of_the_mean_size": 20.2, "mean_absolute_difference_in_changes_between_members_as_percent_of_their_mean_size": 57.0}}}]}